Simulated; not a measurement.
{"formula": "La4NiB14", "space_group": "P4/mnc", "property": "Bader charges", "method": {"name": "r²SCAN, with Bader's analysis of the density", "program": "our DFT code", "known_error": "In our tests on over 100 crystals, our DFT code's and VASP's mean charges of an element differed by 0.01 e in the median, and by about 0.3 e at most, in perchlorates, where our DFT code's match a calculation with all the electrons."}, "notes": ["Sites are numbered by element in the order of the structure's list, and are given only where an element's atoms differ by 0.05 e or more.", "A Bader charge is not an oxidation state: in a salt it's usually smaller, and in an alloy it also counts how the atoms share the space.", "Our own script averages the atoms' charges, and gives any maximum of the density on a bond between two like atoms of a non-metal or metalloid to those atoms.", "Electrons between the atoms, as in an electride, count as an atom's unless the density has a maximum there."], "structure": {"cell": {"a": 7.471, "c": 7.947}, "sites": [["La", "8h", 0.1908, 0.3293, 0], ["Ni", "2a", 0, 0, 0], ["B", "4e", 0, 0, 0.3886], ["B", "8g", 0.0944, 0.5944, 0.25], ["B", "16i", 0.0403, 0.8301, 0.2361]], "relaxed_in": "r²SCAN", "starting_structure": "a guess, made by putting other elements into another crystal's structure, and relaxing or resizing it with learned potentials"}, "values": {"mean_charges_e": {"La": 1.58, "Ni": 0.01, "B": -0.45}, "charges_of_unlike_sites_e": {"B1": -0.42, "B2": -0.49, "B3": -0.44}, "mean_basin_volumes_Å3": {"La": 18.6, "Ni": 11.2, "B": 9.7}}, "ground_state": {"method": "r²SCAN", "program": "our DFT code", "energy_above_hull_meV_per_atom": 85, "magnetic_order": "none"}, "run_times": {"this_property": ["Our DFT code, r²SCAN single point with Bader charges (38 atoms, 200 k-points): 46 s on 16 vCPUs (Intel Xeon)."]}}